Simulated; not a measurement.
{"series": "Pairs of C on a site of N with a defect on a site of Si in β-Si3N4, at the charge -1", "what_changes": "the partner", "about": "These values are gathered from the members' own records, and the series may have further members that aren't given here. A pair of members is compared in the methods that have both. The methods disagree on it if two put it in opposite orders, each by more than any stated margin, and it's otherwise too close to tell if one is within that margin. Signs are counted likewise. A percentage is null where the mean size is within the margin. Agreement between methods doesn't show that they're right.", "quantities": [{"quantity": "the relaxation volume with the Fermi level tied to the valence band's edge, in Å³", "methods_and_checks": ["Plane-wave PAW DFT, from supercells' stresses, with each method on its own lattice. Against measurements, and as a share of their mean size, HSE06 missed the volumes of 12 dopants in Si, Ge, GaAs and diamond by 20% on average, the pressure shifts of 16 levels in Si, Ge, GaAs and InP by 19%, and the traceless dipoles of 6 defects in Si and diamond by 26%, with every clear sign right. Most of those levels' shifts are largely the band's own. No other host was checked, and so no oxide or nitride."], "members": [{"member": "Al on a site of Si", "note": "In the search this pair lay above its separated parts at every Fermi level, so it isn't bound, and would last only while they can't move.", "HSE06": 8.4, "DD-r²SCAN": 8.4, "r²SCAN": 8.5}, {"member": "B on a site of Si", "HSE06": -3.0, "DD-r²SCAN": -2.8, "r²SCAN": -2.9}, {"member": "C on a site of Si", "HSE06": -1.5, "DD-r²SCAN": -1.4, "r²SCAN": -1.4}, {"member": "Ge on a site of Si", "HSE06": 7.6, "DD-r²SCAN": 7.5, "r²SCAN": 7.7}, {"member": "Mg on a site of Si", "HSE06": 9.6, "DD-r²SCAN": 9.5, "r²SCAN": 9.9}], "agreement": {"margin": 0.7, "all methods": {"on_each_member's_sign": {"agree": 5, "disagree": 0}, "on_each_pair's_order": {"agree": 10, "disagree": 0}}, "DD-r²SCAN against HSE06": {"on_each_member's_sign": {"agree": 5, "disagree": 0}, "on_each_pair's_order": {"agree": 10, "disagree": 0}, "mean_difference": 0.02, "mean_absolute_difference_as_percent_of_the_mean_size": 1.7, "mean_absolute_difference_in_changes_between_members_as_percent_of_their_mean_size": 2.3}, "r²SCAN against HSE06": {"on_each_member's_sign": {"agree": 5, "disagree": 0}, "on_each_pair's_order": {"agree": 10, "disagree": 0}, "mean_difference": 0.14, "mean_absolute_difference_as_percent_of_the_mean_size": 2.3, "mean_absolute_difference_in_changes_between_members_as_percent_of_their_mean_size": 1.1}}}]}